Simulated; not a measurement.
{"series": "Ordered monolayers: R = octyl; bare RuAl(110); 5.32 molecules per nm²", "what_changes": "the head", "about": "These values are gathered from the members' own records, and the series may have further members that aren't given here. A pair of members is compared in the methods that have both. The methods disagree on it if two put it in opposite orders, each by more than any stated margin, and it's otherwise too close to tell if one is within that margin. Signs are counted likewise. A percentage is null where the mean size is within the margin. Agreement between methods doesn't show that they're right.", "quantities": [{"quantity": "the energy of the equation, per molecule, in eV", "methods_and_checks": ["Plane-wave PAW DFT in VASP 6.6.1, at 0 K with no vibrations. rev-vdW-DF2 relaxed the structures, and r²SCAN+rVV10, optB88-vdW and BEEF-vdW are single points on those. These calculations missed our marks against measured monolayers, as their changes of work function are off by 69 to 87%, mostly too negative, and their energies are unchecked. A second, harder search of 55 random layers found a packing over 0.1 eV lower for 3 of them, by up to 0.3 eV (16%). It moved their changes of work function, which depend strongly on the packing, by about 0.14 eV (12%) on average, and by up to 1.6 eV."], "members": [{"member": "R–COOH → RCOO* + ½ H₂", "rev-vdW-DF2": -1.96, "r²SCAN+rVV10": -2.06, "optB88-vdW": -2.35, "BEEF-vdW": -1.39}, {"member": "R–C≡CH → RCC* + ½ H₂", "rev-vdW-DF2": -2.7, "r²SCAN+rVV10": -2.87, "optB88-vdW": -2.81, "BEEF-vdW": -2.19}, {"member": "R–NH₂ → RNH₂*", "rev-vdW-DF2": -1.5, "r²SCAN+rVV10": -1.59, "optB88-vdW": -1.76, "BEEF-vdW": -1.06}, {"member": "R–OH → RO* + ½ H₂", "rev-vdW-DF2": -1.62, "r²SCAN+rVV10": -1.67, "optB88-vdW": -1.95, "BEEF-vdW": -1.05}, {"member": "R–SH → RS* + ½ H₂", "rev-vdW-DF2": -2.57, "r²SCAN+rVV10": -2.65, "optB88-vdW": -2.77, "BEEF-vdW": -2.08}], "agreement": {"margin": 0.1, "all methods": {"on_each_member's_sign": {"agree": 5, "disagree": 0}, "on_each_pair's_order": {"agree": 8, "disagree": 0, "too_close_to_tell": 2}}, "r²SCAN+rVV10 against rev-vdW-DF2": {"on_each_member's_sign": {"agree": 5, "disagree": 0}, "on_each_pair's_order": {"agree": 9, "disagree": 0, "too_close_to_tell": 1}, "mean_difference": -0.098, "mean_absolute_difference_as_percent_of_the_mean_size": 4.7, "mean_absolute_difference_in_changes_between_members_as_percent_of_their_mean_size": 7.8}, "optB88-vdW against rev-vdW-DF2": {"on_each_member's_sign": {"agree": 5, "disagree": 0}, "on_each_pair's_order": {"agree": 9, "disagree": 0, "too_close_to_tell": 1}, "mean_difference": -0.258, "mean_absolute_difference_as_percent_of_the_mean_size": 12.5, "mean_absolute_difference_in_changes_between_members_as_percent_of_their_mean_size": 20.6}, "BEEF-vdW against rev-vdW-DF2": {"on_each_member's_sign": {"agree": 5, "disagree": 0}, "on_each_pair's_order": {"agree": 9, "disagree": 0, "too_close_to_tell": 1}, "mean_difference": 0.516, "mean_absolute_difference_as_percent_of_the_mean_size": 24.9, "mean_absolute_difference_in_changes_between_members_as_percent_of_their_mean_size": 10.1}}}, {"quantity": "the change of work function, in eV", "methods_and_checks": ["Plane-wave PAW DFT in VASP 6.6.1, at 0 K with no vibrations. rev-vdW-DF2 relaxed the structures, and r²SCAN+rVV10, optB88-vdW and BEEF-vdW are single points on those. These calculations missed our marks against measured monolayers, as their changes of work function are off by 69 to 87%, mostly too negative, and their energies are unchecked. A second, harder search of 55 random layers found a packing over 0.1 eV lower for 3 of them, by up to 0.3 eV (16%). It moved their changes of work function, which depend strongly on the packing, by about 0.14 eV (12%) on average, and by up to 1.6 eV."], "members": [{"member": "R–COOH → RCOO* + ½ H₂", "rev-vdW-DF2": -1.43, "r²SCAN+rVV10": -1.43, "optB88-vdW": -1.36, "BEEF-vdW": -1.28}, {"member": "R–C≡CH → RCC* + ½ H₂", "rev-vdW-DF2": -1.31, "r²SCAN+rVV10": -1.36, "optB88-vdW": -1.26, "BEEF-vdW": -1.19}, {"member": "R–NH₂ → RNH₂*", "rev-vdW-DF2": -3.15, "r²SCAN+rVV10": -3.25, "optB88-vdW": -3.15, "BEEF-vdW": -3.06}, {"member": "R–OH → RO* + ½ H₂", "rev-vdW-DF2": -2.18, "r²SCAN+rVV10": -2.22, "optB88-vdW": -2.16, "BEEF-vdW": -2.1}, {"member": "R–SH → RS* + ½ H₂", "rev-vdW-DF2": -1.42, "r²SCAN+rVV10": -1.43, "optB88-vdW": -1.37, "BEEF-vdW": -1.28}], "agreement": {"margin": 0.3, "all methods": {"on_each_member's_sign": {"agree": 5, "disagree": 0}, "on_each_pair's_order": {"agree": 7, "disagree": 0, "too_close_to_tell": 3}}, "r²SCAN+rVV10 against rev-vdW-DF2": {"on_each_member's_sign": {"agree": 5, "disagree": 0}, "on_each_pair's_order": {"agree": 7, "disagree": 0, "too_close_to_tell": 3}, "mean_difference": -0.04, "mean_absolute_difference_as_percent_of_the_mean_size": 2.1, "mean_absolute_difference_in_changes_between_members_as_percent_of_their_mean_size": 5.4}, "optB88-vdW against rev-vdW-DF2": {"on_each_member's_sign": {"agree": 5, "disagree": 0}, "on_each_pair's_order": {"agree": 7, "disagree": 0, "too_close_to_tell": 3}, "mean_difference": 0.038, "mean_absolute_difference_as_percent_of_the_mean_size": 2.0, "mean_absolute_difference_in_changes_between_members_as_percent_of_their_mean_size": 3.8}, "BEEF-vdW against rev-vdW-DF2": {"on_each_member's_sign": {"agree": 5, "disagree": 0}, "on_each_pair's_order": {"agree": 7, "disagree": 0, "too_close_to_tell": 3}, "mean_difference": 0.116, "mean_absolute_difference_as_percent_of_the_mean_size": 6.1, "mean_absolute_difference_in_changes_between_members_as_percent_of_their_mean_size": 4.3}}}]}